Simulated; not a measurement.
{"material": "P6₃/mmc GaS(0001) on Pnma Sr₂Si(100)", "family": "junctions of semiconductors and insulators", "design": {"substrate": "Sr2Si", "film": "GaS", "fit": 1}, "method": "One abrupt interface between two stoichiometric slabs in vacuum, at 0 K, with the film strained to the substrate. Indices are on the axes of each space group's standard setting. Each crystal was relaxed beforehand in r²SCAN+rVV10 in VASP. The learned potential PET-MAD ranked its faces and endings, and with D3 chose the arrangement, and but for magnetic metals and some other magnets set the film's thinning and inner displacements and each slab's far face, which DFT holds as they are. r²SCAN+rVV10 in our DFT code (PAW, 480 eV, dipole correction) relaxed up to 6 Å on each side of the interface, and the same atoms of each slab alone, for up to three pairs of endings. The values are those of the pair with the highest work of separation less the cost of its two cuts, which is the potential's less what the bare slabs gain in DFT. Band edges are those of the unstrained bulk crystals in HSE06, plus any spin–orbit shift from r²SCAN in VASP, lined up by the atoms' potentials in each slab's middle, and followed to the interface along any field there.", "check_against_measurements": {"summary": "The valence offsets were compared with published measurements on 103 pairs, whatever face was measured, and the conduction offsets on 40, many of them derived from measured gaps. They were 0.91 and 0.93 eV off (root mean square). Half of the valence offsets were within 0.38 eV, but 19 missed by over 1 eV, and the worst by 3.9 eV. Sorted afterwards, those with a face that is said to be made neutral by a partly filled plane, or with a warning of a field, did no better than predicting no change, and those with a gap of over 6 eV were about 1.2 eV off. The work and the dipole are unchecked. About a fifth of the library was added after this comparison: most of its magnets, ordered alloys and semimetals, every crystal of over 24 atoms, and those with Pr, Nd or a noble gas.", "properties": {"valence offset": {"bar": "missed, with a mean error in a change of 0.92 eV, against a bar of 0.35 and 1.76 for predicting no change", "least_change_taken_as_resolved": "0.95 eV"}, "conduction offset": {"bar": "missed, with a mean error in a change of 0.70 eV, against a bar of 0.35 and 1.42 for predicting no change", "least_change_taken_as_resolved": "0.95 eV"}}}, "warnings": ["Nothing tests how far the two crystals would react in time, or whether this interface could be grown. Other faces, endings or oxygen contents can give very different values."], "caution": "Some of these results are doubtful; see the notes after them.", "substrate": {"formula": "Sr2Si", "space_group": "Pnma", "lattice_lengths_A": [8.091, 5.12, 9.56], "face": "(100)", "cells_in_the_ending": 1, "outer_planes_before_relaxing": "Sr, Sr at 1.1 Å, Si₂ at 1.9 Å, Sr at 2.7 Å", "on_the_relaxed_bare_face": "each element's outermost atom lies at a depth of 0.0 Å for Sr and 1.2 Å for Si", "hse06_gap_eV": 0.79, "r2scan_rvv10_gap_without_spin_orbit_coupling_eV": 0.59, "spin_orbit_coupling_included": true, "bare_ionisation_energy_eV": 2.44, "bare_electron_affinity_eV": 1.65}, "film": {"formula": "GaS", "space_group": "P6_3/mmc", "lattice_lengths_A": [3.578, 3.578, 15.471], "face": "(0001)", "cells_in_the_ending": 1, "outer_planes_before_relaxing": "S, Ga at 1.1 Å", "on_the_relaxed_bare_face": "each element's outermost atom lies at a depth of 0.0 Å for S and 1.1 Å for Ga", "note": "The lattice lengths are the unstrained crystal's, and the bare levels the strained film's.", "hse06_gap_eV": 2.28, "r2scan_rvv10_gap_without_spin_orbit_coupling_eV": 1.82, "spin_orbit_coupling_included": true, "bare_ionisation_energy_eV": 6.04, "bare_electron_affinity_eV": 3.77}, "fit": "9 cells of GaS(0001) on 2 of Sr₂Si(100), with [2-1-10] along [010], in 97.9 Å² and 180 atoms; the film is strained by +2.8% and −4.6% in the plane and +0.7% along its normal", "values": {"valence_offset_eV": -1.85, "conduction_offset_eV": -0.36, "work_of_separation_J_per_m2": 0.5, "shortest_distance_across_A": 3.03, "interface_dipole_eV": 1.76, "alignment": "staggered (type II), with the lower conduction edge in GaS and the higher valence edge in Sr₂Si"}, "standard_errors": {"valence_offset_eV": 0.2, "conduction_offset_eV": 0.2, "interface_dipole_eV": 0.2}, "definitions": {"valence_offset_eV": "The film's valence edge less the substrate's.", "conduction_offset_eV": "The film's conduction edge less the substrate's.", "work_of_separation_J_per_m2": "The energy to part the interface into two relaxed slabs, with the film still strained.", "shortest_distance_across_A": "The shortest distance between an atom of the substrate and one of the film.", "interface_dipole_eV": "How far joining raises the film's levels against the substrate's, from where a common vacuum level puts them.", "standard_errors": "Rough allowances for tied endings, a field in a slab, charge in r²SCAN's bands or a semimetal's gap on the k-mesh. They aren't statistical, and leave out the method's own error."}, "search": ["the learned potential PET-MAD, with D3's dispersion, relaxed 32 placings, and has a work of separation of 0.85 J/m² for this one", "Sr₂Si ends, before relaxing and in one cell of its face, in Sr, Sr at 1.1 Å, Si₂ at 1.9 Å, Sr at 2.7 Å", "GaS ends, before relaxing and in one cell of its face, in S, Ga at 1.1 Å"], "other_endings": [], "bonding": "shortest distance across 3.03 Å (S–Sr, the film's atom first); contacts within 1.17 times their covalent radii and 0.7 Å of both atoms' shortest: S–Sr 10.2 per nm² at 3.03–3.50 Å", "structure": {"cell_A": [[-10.241, 0.0, 0.0], [-5.12, -9.56, 0.0], [0.0, 0.0, 60.48]], "symbols": "Sr Sr Si Si Sr Sr Sr Sr Si Si Sr Sr Sr Sr Si Si Sr Sr Sr Sr Si Si Sr Sr Sr Sr Si Si Sr Sr Sr Sr Si Si Sr Sr Sr Sr Si Si Sr Sr Sr Sr Si Si Sr Sr Sr Sr Si Si Sr Sr Sr Sr Si Si Sr Sr Sr Sr Si Si Sr Sr Sr Sr Si Si Sr Sr S Ga Ga S S Ga Ga S S Ga Ga S S Ga Ga S S Ga Ga S S Ga Ga S S Ga Ga S S Ga Ga S S Ga Ga S S Ga Ga S S Ga Ga S S Ga Ga S S Ga Ga S S Ga Ga S S Ga Ga S S Ga Ga S S Ga Ga S S Ga Ga S S Ga Ga S S Ga Ga S S Ga Ga S S Ga Ga S S Ga Ga S S Ga Ga S S Ga Ga S S Ga Ga S S Ga Ga S", "substrate_atoms": 72, "positions_from_the_learned_potential_A": [[-8.96, -1.88, 7.15], [-8.96, -5.81, 7.64], [-6.4, -3.73, 8.41], [-8.96, -8.61, 8.84], [-6.4, -0.6, 9.49], [-6.39, -6.46, 10.47], [-8.95, -3.12, 10.82], [-8.96, -8.83, 11.99], [-6.4, -0.98, 12.7], [-8.96, -5.76, 12.75], [-6.4, -4.04, 13.52], [-6.4, -7.88, 14.59], [-8.96, -1.68, 14.9], [-8.96, -5.52, 15.98], [-6.4, -3.8, 16.74], [-8.96, -8.58, 16.8], [-6.4, -0.74, 17.56], [-6.4, -6.46, 18.64], [-8.96, -3.1, 18.95], [-8.96, -8.82, 20.02], [-6.4, -0.98, 20.79], [-8.96, -5.76, 20.84], [-6.4, -4.04, 21.61], [-6.4, -7.88, 22.68], [-8.96, -1.68, 22.99], [-8.96, -5.52, 24.07], [-6.4, -3.8, 24.83], [-8.96, -8.58, 24.89], [-6.4, -0.71, 25.6], [-6.4, -6.35, 26.92], [-8.88, -3.1, 27.22], [-9.0, -8.93, 28.14], [-6.4, -1.04, 28.7], [-8.96, -5.8, 29.04], [-6.39, -3.72, 30.36], [-6.39, -7.8, 30.64], [-3.84, -1.88, 7.15], [-3.84, -5.81, 7.64], [-11.52, -3.73, 8.41], [-14.08, -8.61, 8.84], [-1.28, -0.6, 9.49], [-11.52, -6.46, 10.47], [-3.83, -3.12, 10.82], [-14.08, -8.83, 11.99], [-1.28, -0.98, 12.7], [-3.84, -5.76, 12.75], [-11.52, -4.04, 13.52], [-11.52, -7.88, 14.59], [-3.84, -1.68, 14.9], [-3.84, -5.52, 15.98], [-11.52, -3.8, 16.74], [-14.08, -8.58, 16.8], [-1.28, -0.74, 17.56], [-11.52, -6.46, 18.64], [-3.84, -3.1, 18.95], [-14.08, -8.82, 20.02], [-1.28, -0.98, 20.79], [-3.84, -5.76, 20.84], [-11.52, -4.04, 21.61], [-11.52, -7.88, 22.68], [-3.84, -1.68, 22.99], [-3.84, -5.52, 24.07], [-11.52, -3.8, 24.83], [-14.08, -8.58, 24.89], [-1.28, -0.74, 25.63], [-11.52, -6.3, 26.88], [-3.91, -3.1, 27.22], [-14.04, -8.93, 28.13], [-1.28, -0.91, 28.71], [-3.84, -5.8, 29.03], [-11.51, -3.6, 30.16], [-11.52, -7.47, 30.62], [-11.48, -2.71, 53.33], [-9.77, -3.82, 52.24], [-9.77, -3.82, 49.8], [-11.48, -2.71, 48.71], [-9.77, -3.83, 45.53], [-11.48, -2.72, 44.45], [-11.48, -2.73, 42.01], [-9.78, -3.84, 40.92], [-11.49, -2.71, 37.74], [-9.78, -3.82, 36.67], [-9.76, -3.84, 34.21], [-11.48, -2.71, 33.11], [-4.65, -2.71, 53.33], [-2.94, -3.82, 52.24], [-2.94, -3.82, 49.8], [-4.65, -2.71, 48.71], [-2.94, -3.83, 45.53], [-4.65, -2.72, 44.45], [-4.65, -2.73, 42.01], [-2.95, -3.84, 40.92], [-4.66, -2.71, 37.74], [-2.95, -3.82, 36.67], [-2.96, -3.83, 34.21], [-4.66, -2.73, 33.03], [-8.06, -2.71, 53.33], [-6.36, -3.82, 52.24], [-6.36, -3.82, 49.8], [-8.06, -2.71, 48.71], [-6.36, -3.83, 45.53], [-8.06, -2.72, 44.45], [-8.07, -2.73, 42.01], [-6.36, -3.84, 40.92], [-8.07, -2.71, 37.74], [-6.36, -3.82, 36.69], [-6.37, -3.77, 34.24], [-8.07, -2.73, 33.03], [-9.77, -5.9, 53.33], [-8.06, -7.0, 52.24], [-8.06, -7.0, 49.8], [-9.77, -5.9, 48.71], [-8.06, -7.02, 45.53], [-9.77, -5.91, 44.45], [-9.77, -5.92, 42.01], [-8.07, -7.03, 40.92], [-9.78, -5.89, 37.74], [-8.07, -7.0, 36.68], [-8.1, -7.0, 34.22], [-9.81, -5.92, 33.08], [-13.18, -5.9, 53.33], [-11.48, -7.0, 52.24], [-11.48, -7.0, 49.8], [-13.18, -5.9, 48.71], [-11.48, -7.02, 45.53], [-13.18, -5.91, 44.45], [-13.19, -5.92, 42.01], [-11.48, -7.03, 40.92], [-13.19, -5.89, 37.74], [-11.48, -7.0, 36.72], [-11.48, -6.98, 34.31], [-13.15, -5.92, 33.08], [-6.36, -5.9, 53.33], [-4.65, -7.0, 52.24], [-4.65, -7.0, 49.8], [-6.36, -5.9, 48.71], [-4.65, -7.02, 45.53], [-6.36, -5.91, 44.45], [-6.36, -5.92, 42.01], [-4.65, -7.03, 40.92], [-6.36, -5.89, 37.74], [-4.66, -7.0, 36.68], [-4.63, -7.0, 34.22], [-6.36, -5.88, 33.1], [-8.06, -9.08, 53.33], [-1.24, -0.63, 52.24], [-1.24, -0.63, 49.8], [-8.06, -9.08, 48.71], [-1.23, -0.64, 45.53], [-8.06, -9.1, 44.45], [-8.07, -9.1, 42.01], [-1.24, -0.65, 40.92], [-8.07, -9.08, 37.74], [-1.24, -0.63, 36.67], [-1.24, -0.59, 34.2], [-8.07, -9.05, 33.04], [-11.48, -9.08, 53.33], [-4.65, -0.63, 52.24], [-4.65, -0.63, 49.8], [-11.48, -9.08, 48.71], [-4.65, -0.64, 45.53], [-11.48, -9.1, 44.45], [-11.48, -9.1, 42.01], [-4.65, -0.65, 40.92], [-11.49, -9.08, 37.74], [-4.65, -0.63, 36.67], [-4.63, -0.66, 34.19], [-11.48, -9.07, 33.16], [-14.89, -9.08, 53.33], [-8.06, -0.63, 52.24], [-8.06, -0.63, 49.8], [-14.89, -9.08, 48.71], [-8.06, -0.64, 45.53], [-14.89, -9.1, 44.45], [-14.89, -9.1, 42.01], [-8.07, -0.65, 40.92], [-14.9, -9.08, 37.74], [-8.08, -0.63, 36.67], [-8.1, -0.66, 34.19], [-14.89, -9.05, 33.04]], "relaxed_positions_A": [[-8.96, -1.88, 7.15], [-8.96, -5.81, 7.64], [-6.4, -3.73, 8.41], [-8.96, -8.61, 8.84], [-6.4, -0.6, 9.49], [-6.39, -6.46, 10.47], [-8.95, -3.12, 10.82], [-8.96, -8.83, 11.99], [-6.4, -0.98, 12.7], [-8.96, -5.76, 12.75], [-6.4, -4.04, 13.52], [-6.4, -7.88, 14.59], [-8.96, -1.68, 14.9], [-8.96, -5.52, 15.98], [-6.4, -3.8, 16.74], [-8.96, -8.58, 16.8], [-6.4, -0.74, 17.56], [-6.4, -6.46, 18.64], [-8.96, -3.1, 18.95], [-8.96, -8.82, 20.02], [-6.4, -0.98, 20.79], [-8.96, -5.76, 20.84], [-6.4, -4.04, 21.61], [-6.4, -7.88, 22.68], [-8.96, -1.68, 22.99], [-8.96, -5.52, 24.07], [-6.4, -3.8, 24.83], [-8.96, -8.58, 24.89], [-6.4, -0.74, 25.6], [-6.4, -6.37, 26.86], [-8.91, -3.11, 27.23], [-8.98, -8.92, 28.1], [-6.4, -1.02, 28.74], [-8.96, -5.83, 29.09], [-6.38, -3.76, 30.32], [-6.41, -7.77, 30.58], [-3.84, -1.88, 7.15], [-3.84, -5.81, 7.64], [-11.52, -3.73, 8.41], [-14.08, -8.61, 8.84], [-1.28, -0.6, 9.49], [-11.52, -6.46, 10.47], [-3.83, -3.12, 10.82], [-14.08, -8.83, 11.99], [-1.28, -0.98, 12.7], [-3.84, -5.76, 12.75], [-11.52, -4.04, 13.52], [-11.52, -7.88, 14.59], [-3.84, -1.68, 14.9], [-3.84, -5.52, 15.98], [-11.52, -3.8, 16.74], [-14.08, -8.58, 16.8], [-1.28, -0.74, 17.56], [-11.52, -6.46, 18.64], [-3.84, -3.1, 18.95], [-14.08, -8.82, 20.02], [-1.28, -0.98, 20.79], [-3.84, -5.76, 20.84], [-11.52, -4.04, 21.61], [-11.52, -7.88, 22.68], [-3.84, -1.68, 22.99], [-3.84, -5.52, 24.07], [-11.52, -3.8, 24.83], [-14.08, -8.58, 24.89], [-1.28, -0.76, 25.62], [-11.52, -6.34, 26.82], [-3.89, -3.11, 27.23], [-14.06, -8.92, 28.1], [-1.28, -0.95, 28.72], [-3.84, -5.83, 29.09], [-11.52, -3.68, 30.14], [-11.52, -7.54, 30.54], [-11.47, -2.71, 53.29], [-9.76, -3.82, 52.2], [-9.76, -3.82, 49.76], [-11.47, -2.71, 48.67], [-9.76, -3.83, 45.49], [-11.46, -2.73, 44.4], [-11.47, -2.73, 41.97], [-9.76, -3.84, 40.88], [-11.47, -2.71, 37.7], [-9.77, -3.82, 36.62], [-9.78, -3.86, 34.19], [-11.49, -2.72, 33.1], [-4.64, -2.71, 53.29], [-2.93, -3.82, 52.2], [-2.93, -3.82, 49.76], [-4.64, -2.71, 48.67], [-2.93, -3.83, 45.49], [-4.64, -2.73, 44.4], [-4.64, -2.73, 41.97], [-2.94, -3.84, 40.88], [-4.65, -2.71, 37.7], [-2.94, -3.82, 36.62], [-2.97, -3.85, 34.19], [-4.66, -2.73, 33.03], [-8.05, -2.71, 53.29], [-6.35, -3.82, 52.2], [-6.34, -3.82, 49.76], [-8.05, -2.71, 48.67], [-6.34, -3.83, 45.49], [-8.05, -2.73, 44.4], [-8.06, -2.73, 41.97], [-6.35, -3.84, 40.88], [-8.06, -2.71, 37.7], [-6.36, -3.82, 36.64], [-6.37, -3.77, 34.22], [-8.08, -2.74, 33.03], [-9.76, -5.9, 53.29], [-8.05, -7.01, 52.2], [-8.05, -7.01, 49.76], [-9.76, -5.9, 48.67], [-8.05, -7.02, 45.49], [-9.76, -5.91, 44.4], [-9.76, -5.92, 41.97], [-8.06, -7.03, 40.88], [-9.77, -5.89, 37.7], [-8.06, -7.01, 36.63], [-8.1, -7.02, 34.2], [-9.81, -5.93, 33.06], [-13.17, -5.9, 53.29], [-11.47, -7.01, 52.2], [-11.46, -7.01, 49.76], [-13.17, -5.9, 48.67], [-11.46, -7.02, 45.49], [-13.17, -5.91, 44.4], [-13.18, -5.92, 41.97], [-11.47, -7.03, 40.88], [-13.18, -5.89, 37.7], [-11.48, -7.01, 36.67], [-11.49, -7.0, 34.28], [-13.15, -5.92, 33.06], [-6.35, -5.9, 53.29], [-4.64, -7.01, 52.2], [-4.64, -7.01, 49.76], [-6.34, -5.9, 48.67], [-4.64, -7.02, 45.49], [-6.34, -5.91, 44.4], [-6.35, -5.92, 41.97], [-4.64, -7.03, 40.88], [-6.35, -5.89, 37.7], [-4.65, -7.01, 36.63], [-4.63, -7.02, 34.2], [-6.36, -5.88, 33.1], [-8.05, -9.09, 53.29], [-1.22, -0.63, 52.2], [-1.22, -0.63, 49.76], [-8.05, -9.08, 48.67], [-1.22, -0.65, 45.49], [-8.05, -9.1, 44.4], [-8.06, -9.11, 41.97], [-1.23, -0.65, 40.88], [-8.06, -9.08, 37.7], [-1.23, -0.64, 36.62], [-1.26, -0.62, 34.18], [-8.08, -9.06, 33.05], [-11.47, -9.09, 53.29], [-4.64, -0.63, 52.2], [-4.64, -0.63, 49.76], [-11.47, -9.08, 48.67], [-4.64, -0.65, 45.49], [-11.46, -9.1, 44.4], [-11.47, -9.11, 41.97], [-4.64, -0.65, 40.88], [-11.47, -9.08, 37.7], [-4.65, -0.64, 36.61], [-4.65, -0.68, 34.18], [-11.5, -9.07, 33.16], [-14.88, -9.09, 53.29], [-8.05, -0.63, 52.2], [-8.05, -0.63, 49.76], [-14.88, -9.08, 48.67], [-8.05, -0.65, 45.49], [-14.88, -9.1, 44.4], [-14.88, -9.11, 41.97], [-8.06, -0.65, 40.88], [-14.89, -9.08, 37.7], [-8.06, -0.64, 36.61], [-8.11, -0.68, 34.18], [-14.91, -9.06, 33.04]], "largest_force_eV_per_A": 0.027}, "notes_on_the_results": {"warnings": ["The slab of Sr₂Si carries a field, by which its levels are put 0.15 eV higher at the interface than in its middle. The values are less sure for that.", "In r²SCAN's narrower gaps the two crystals' bands overlap, so charge that passes between them may make the offsets too small."]}, "run_times": ["structure search with the learned potential PET-MAD and D3 (180 atoms): 217 s on 16 vCPUs (AMD EPYC).", "r²SCAN+rVV10 potentials and edges of a bulk crystal in our DFT code, 2 runs (8 to 12 atoms): 5 to 6 s each on 16 vCPUs (AMD EPYC).", "HSE06 band edges of a bulk crystal in our DFT code, 2 runs (8 to 12 atoms): 5 to 10 s each on 16 vCPUs (AMD EPYC).", "r²SCAN+rVV10 relaxation of a slab in our DFT code, 3 runs (72 to 180 atoms): 65 to 594 s each on 16 vCPUs (Intel Xeon).", "r²SCAN+rVV10 single point of a slab in our DFT code, 3 runs (72 to 180 atoms): 64 to 554 s each on 16 vCPUs (Intel Xeon)."]}